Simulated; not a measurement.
{"series": "Adsorption of the chlorosilanes on bare monoclinic ZrO₂(-111)", "what_changes": "the number of Cl", "about": "These values are gathered from the members' own records, and the series may have further members that aren't given here. A pair of members is compared in the methods that have both. The methods disagree on it if two put it in opposite orders, each by more than any stated margin, and it's otherwise too close to tell if one is within that margin. Signs are counted likewise. A percentage is null where the mean size is within the margin. Agreement between methods doesn't show that they're right.", "quantities": [{"quantity": "adsorption energy, in eV", "methods_and_checks": ["Plane-wave PAW DFT, with one adsorbate in a periodic slab's cell. A learned potential proposed the poses, r²SCAN+rVV10 relaxed the best, and the other functionals took its lowest structure, which they relaxed again on metals and left as it was elsewhere, so another form may be lower in them. Each value is for the lowest structure found in which the adsorbate stays whole, counted from the clean slab and the free adsorbate, and is negative for binding. A member that reacted in every start, or in effect in its lowest structure, is missing. Reactions weren't searched for and no barrier was calculated, so a member with no remark on a lower product may be only metastable too. Members can also differ in their cell, as each one's coverage shows, and unlike surfaces in their slab's thickness and in how fully they're ended."], "members": [{"member": "SiH4", "note": "0.8 per nm²; Si bonded to the surface's O at 1.73 Å; the search also met a lower product of a reaction, at -0.81 eV in r²SCAN+rVV10; its class is unchecked against measurements", "r²SCAN+rVV10": -0.7, "rev-vdW-DF2": -0.44, "RPBE-D3": -0.3, "HSE06-D3": -0.88, "ωB97M-V": -0.71}, {"member": "SiH3Cl", "note": "0.8 per nm²; Si bonded to the surface's O at 1.68 Å; the search also met a lower product of a reaction, at -2.32 eV in r²SCAN+rVV10; its class is unchecked against measurements", "r²SCAN+rVV10": -1.07, "rev-vdW-DF2": -0.8, "RPBE-D3": -0.65, "HSE06-D3": -1.22, "ωB97M-V": -1.11}, {"member": "SiH2Cl2", "note": "0.8 per nm²; Si bonded to the surface's O at 1.64 Å; the search also met a lower product of a reaction, at -2.72 eV in r²SCAN+rVV10; its class is unchecked against measurements", "r²SCAN+rVV10": -1.53, "rev-vdW-DF2": -1.21, "RPBE-D3": -1.02, "HSE06-D3": -1.76, "ωB97M-V": -1.6}, {"member": "SiHCl3", "note": "0.8 per nm²; Si bonded to the surface's O at 1.70 Å; the search also met a lower product of a reaction, at -2.90 eV in r²SCAN+rVV10; its class is unchecked against measurements", "r²SCAN+rVV10": -1.54, "rev-vdW-DF2": -1.22, "RPBE-D3": -0.98, "HSE06-D3": -1.86, "ωB97M-V": -1.59}, {"member": "SiCl4", "note": "0.8 per nm²; Si bonded to the surface's O at 1.68 Å; the search also met a lower product of a reaction, at -2.92 eV in r²SCAN+rVV10; its class is unchecked against measurements", "r²SCAN+rVV10": -1.73, "rev-vdW-DF2": -1.43, "RPBE-D3": -1.14, "HSE06-D3": -2.04, "ωB97M-V": -1.87}], "agreement": {"margin": 0.05, "all methods": {"on_each_member's_sign": {"agree": 5, "disagree": 0}, "on_each_pair's_order": {"agree": 9, "disagree": 0, "too_close_to_tell": 1}}, "rev-vdW-DF2 against r²SCAN+rVV10": {"on_each_member's_sign": {"agree": 5, "disagree": 0}, "on_each_pair's_order": {"agree": 9, "disagree": 0, "too_close_to_tell": 1}, "mean_difference": 0.294, "mean_absolute_difference_as_percent_of_the_mean_size": 22.4, "mean_absolute_difference_in_changes_between_members_as_percent_of_their_mean_size": 6.7}, "RPBE-D3 against r²SCAN+rVV10": {"on_each_member's_sign": {"agree": 5, "disagree": 0}, "on_each_pair's_order": {"agree": 9, "disagree": 0, "too_close_to_tell": 1}, "mean_difference": 0.496, "mean_absolute_difference_as_percent_of_the_mean_size": 37.7, "mean_absolute_difference_in_changes_between_members_as_percent_of_their_mean_size": 20.6}, "HSE06-D3 against r²SCAN+rVV10": {"on_each_member's_sign": {"agree": 5, "disagree": 0}, "on_each_pair's_order": {"agree": 9, "disagree": 0, "too_close_to_tell": 1}, "mean_difference": -0.238, "mean_absolute_difference_as_percent_of_the_mean_size": 18.1, "mean_absolute_difference_in_changes_between_members_as_percent_of_their_mean_size": 18.6}, "ωB97M-V against r²SCAN+rVV10": {"on_each_member's_sign": {"agree": 5, "disagree": 0}, "on_each_pair's_order": {"agree": 9, "disagree": 0, "too_close_to_tell": 1}, "mean_difference": -0.062, "mean_absolute_difference_as_percent_of_the_mean_size": 4.7, "mean_absolute_difference_in_changes_between_members_as_percent_of_their_mean_size": 11.5}}}]}